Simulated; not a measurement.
{"material": "P2₁/c Co₂Al₉(101) on P4₂/nmc ZrO₂(101)", "family": "metals on semiconductors and insulators", "design": {"substrate": "ZrO2 P4_2/nmc", "film": "Co2Al9", "fit": 1}, "method": "One abrupt interface between two stoichiometric slabs in vacuum, at 0 K, with the film strained to the substrate. Indices are on the axes of each space group's standard setting. Each crystal was relaxed beforehand in r²SCAN+rVV10 in VASP. The learned potential PET-MAD ranked its faces and endings, and with D3 chose the arrangement, and but for magnetic metals and some other magnets set the film's thinning and inner displacements and each slab's far face, which DFT holds as they are. r²SCAN+rVV10 in our DFT code (PAW, 480 eV, dipole correction) relaxed up to 6 Å on each side of the interface, and the same atoms of each slab alone, for up to three pairs of endings. The values are those of the pair with the highest work of separation less the cost of its two cuts, which is the potential's less what the bare slabs gain in DFT. That pair's bare film is then compared, by its shape, with a table, made once beforehand, of the substrates that this library's calculations relaxed for the same cut of its face. Here the most like of them lies clearly above the lowest in a cell that tiles this one, of those with no more paired anions. So the film is also started from that lowest slab, strained to fit, and relaxed and run in the same way as the search's. It ends 0.29 J/m² lower, so the work of separation, the film's bare levels and the dipole are that film's. Band edges are those of the unstrained bulk crystals in HSE06, plus any spin–orbit shift, lined up by the atoms' potentials in each slab's middle, and followed to the interface along any field there. The spin–orbit shifts of ZrO₂ are from r²SCAN in VASP.", "check_against_measurements": {"summary": "The barriers were compared with published measurements on 249 pairs, whatever face was measured and with a pair's two barriers related by its measured gap, and were 0.45 eV off for electrons and 0.53 for holes (root mean square), with the largest misses on wide gaps. Their differences between two substrates under one metal beat predicting none, though for electrons only narrowly without the gaps of over 5 eV, but those between two metals on one substrate didn't: they were 0.44 eV off against 0.38, though 70% of those measured at 0.2 eV or more had the right sign. The works were compared with those of 62 pairs, mostly from liquid drops on ceramics or glass and then raised by 28% (the median by which the solid metals' calculated surface energies exceed their liquids' measured surface tensions), and were 0.76 J/m² too high on average, most of all on nitrides, SiC and diamond, and their differences were worse than predicting none (1.04 against 0.54 J/m²). The dipole is unchecked. Where two metals' barriers were calculated to differ by 0.65 eV or more, the measured difference was typically a third of that, so a ranking of metals is the calculation's, and may not hold in real contacts. The 25 electron barriers that were calculated at 0.6 eV or less, with 1.5 eV or more for holes, were 0.5 eV too low on average. About a fifth of the library was added after this comparison: most of its magnets, ordered alloys and semimetals, every crystal of over 24 atoms, and those with Pr, Nd or a noble gas. Eleven electron barriers with those metals, seven of them Cr's, were then 0.77 eV off, or 0.43 without Cr on BN, which was 2.2 eV too low. Three more were stopped unfinished.", "properties": {"electron barrier": {"bar": "missed, with an error in a change of substrate of 0.63 eV, against a bar of 0.40 and 1.31 for predicting no change", "least_change_taken_as_resolved": "0.65 eV"}, "hole barrier": {"bar": "missed, with an error in a change of substrate of 0.80 eV, against a bar of 0.40 and 1.71 for predicting no change", "least_change_taken_as_resolved": "0.8 eV"}}, "failed": {"a barrier's change between two metals on one substrate": "an error of 0.44 eV, against a bar of 0.40 and 0.38 for predicting no change", "work of separation": "an error in a change of 1.04 J/m², against a bar of 0.45 and 0.54 for predicting no change"}}, "known_limit": "Against measurements of liquid metals on crystals with a gap, this method's works of separation did worse than predicting no change. They are those of ideal, clean faces, and can be many times the measured ones, above all on diamond, SiC and nitrides.", "warnings": ["Nothing tests how far the two crystals would react in time, or whether this interface could be grown. Other faces, endings or oxygen contents can give very different values."], "caution": "Some of these results are doubtful; see the notes after them.", "substrate": {"formula": "ZrO2", "space_group": "P4_2/nmc", "lattice_lengths_A": [3.596, 3.596, 5.201], "face": "(101)", "cells_in_the_ending": 1, "outer_planes_before_relaxing": "O₂, Zr₂ at 0.9 Å, O₂ at 1.6 Å, O₂ at 3.1 Å", "on_the_relaxed_bare_face": "each element's outermost atom lies at a depth of 0.0 Å for O and 0.8 Å for Zr", "hse06_gap_eV": 5.69, "r2scan_rvv10_gap_without_spin_orbit_coupling_eV": 4.58, "spin_orbit_coupling_included": true, "bare_ionisation_energy_eV": 8.27, "bare_electron_affinity_eV": 2.57}, "film": {"formula": "Co2Al9", "space_group": "P2_1/c", "lattice_lengths_A": [6.127, 6.216, 8.448], "face": "(101)", "cells_in_the_ending": 1, "outer_planes_before_relaxing": "Co, Al at 0.5 Å, CoAl at 1.0 Å, Al₂ at 1.3 Å", "on_the_relaxed_bare_face": "each element's outermost atom lies at a depth of 0.0 Å for Al and 0.4 Å for Co", "note": "The lattice lengths are the unstrained crystal's, and the bare levels the strained film's.", "bare_work_function_eV": 4.3}, "fit": "1 cell of Co₂Al₉(101) on 3 of ZrO₂(101), with [010] along [10-1], in 68.2 Å² and 181 atoms; the film is strained by +1.7% and −0.8% in the plane and −0.2% along its normal", "values": {"electron_barrier_eV": 1.6, "hole_barrier_eV": 4.09, "work_of_separation_J_per_m2": 1.29, "shortest_distance_across_A": 1.8, "interface_dipole_eV": 0.12}, "standard_errors": {}, "definitions": {"electron_barrier_eV": "The substrate's conduction edge less the Fermi level.", "hole_barrier_eV": "The Fermi level less the substrate's valence edge.", "work_of_separation_J_per_m2": "The energy to part the interface into two relaxed slabs, with the film still strained.", "shortest_distance_across_A": "The shortest distance between an atom of the substrate and one of the film.", "interface_dipole_eV": "How far joining raises the film's levels against the substrate's, from where a common vacuum level puts them."}, "search": ["the learned potential PET-MAD, with D3's dispersion, relaxed 48 placings of 3 pairs of endings, and has a work of separation of 1.84 J/m² for this one, against its own bare slabs", "ZrO₂ ends, before relaxing and in one cell of its face, in O₂, Zr₂ at 0.9 Å, O₂ at 1.6 Å, O₂ at 3.1 Å", "Co₂Al₉ ends, before relaxing and in one cell of its face, in Co, Al at 0.5 Å, CoAl at 1.0 Å, Al₂ at 1.3 Å"], "other_endings": ["with Co₂Al₉ ending in CoAl, Al₂ at 0.4 Å, Al₂ at 0.7 Å, Al₂ at 1.1 Å, the search's own cells rank 0.06 J/m² behind in the same DFT, and that pair was taken no further", "with Co₂Al₉ ending in Al, CoAl at 0.5 Å, Al₂ at 0.8 Å, Al₂ at 1.2 Å, the search's own cells rank 0.21 J/m² behind in the same DFT, and that pair was taken no further"], "bonding": "shortest distance across 1.80 Å (Al–O, the film's atom first); contacts within 1.17 times their covalent radii and 0.7 Å of both atoms' shortest: Al–O 5.9 per nm² at 1.80–1.94 Å, Co–O 1.5 per nm² at 1.89 Å, Co–Zr 1.5 per nm² at 3.04 Å, Al–Zr 2.9 per nm² at 3.31–3.46 Å", "structure": {"cell_A": [[0.0, 6.323, 0.0], [-10.788, 0.0, 0.0], [0.0, 0.0, 46.08]], "symbols": "O O Zr Zr O O O O Zr Zr O O O O Zr Zr O O O O Zr Zr O O O O Zr Zr O O O O Zr Zr O O O O Zr Zr O O O O Zr Zr O O O O Zr Zr O O O O Zr Zr O O O O Zr Zr O O O O Zr Zr O O O O Zr Zr O O O O Zr Zr O O O O Zr Zr O O O O Zr Zr O O O O Zr Zr O O O O Zr Zr O O O O Zr Zr O O O O Zr Zr O O O O Zr Zr O O Al Al Al Al Al Al Al Al Co Al Co Al Al Al Al Al Al Al Al Co Al Co Al Al Al Al Al Al Al Al Co Al Co Al Al Al Al Al Al Al Al Co Al Co Al Al Al Al Al Al Al Al Co Al Co", "substrate_atoms": 126, "positions_from_the_learned_potential_A": [[-5.41, 5.76, 7.06], [-7.19, 2.26, 7.28], [-7.17, 4.58, 8.01], [-5.4, 1.31, 7.89], [-5.39, 3.7, 8.58], [-7.2, 0.11, 8.84], [-5.4, 1.54, 9.97], [-7.19, 4.3, 10.24], [-7.19, 0.29, 10.89], [-5.39, 3.41, 10.83], [-5.39, 5.74, 11.46], [-7.19, 2.17, 11.74], [-5.39, 3.61, 12.92], [-7.19, 0.02, 13.22], [-7.19, 2.33, 13.81], [-5.39, 5.49, 13.81], [-5.39, 1.47, 14.4], [-7.19, 4.21, 14.7], [-5.39, 5.66, 15.88], [-7.19, 2.07, 16.18], [-7.19, 4.37, 16.77], [-5.39, 1.21, 16.77], [-5.39, 3.52, 17.36], [-7.19, 6.25, 17.66], [-5.39, 1.38, 18.84], [-7.19, 4.11, 19.13], [-7.19, 0.09, 19.73], [-5.39, 3.26, 19.73], [-5.39, 5.56, 20.32], [-7.19, 1.97, 20.61], [-5.4, 3.38, 21.81], [-7.18, 6.18, 22.13], [-7.17, 2.12, 22.68], [-5.4, 5.26, 22.63], [-5.36, 1.27, 23.35], [-7.19, 4.0, 23.56], [-5.43, 5.39, 24.72], [-7.11, 1.89, 25.09], [-7.14, 4.21, 25.6], [-5.38, 0.94, 25.59], [-5.37, 3.33, 26.46], [-7.1, 6.1, 26.61], [-1.82, 5.76, 7.06], [-3.59, 2.26, 7.28], [-3.58, 4.58, 8.01], [-1.8, 1.31, 7.89], [-1.79, 3.7, 8.58], [-3.6, 0.11, 8.84], [-1.8, 1.54, 9.97], [-3.59, 4.3, 10.24], [-3.59, 0.29, 10.89], [-1.8, 3.41, 10.83], [-1.8, 5.74, 11.46], [-3.6, 2.17, 11.74], [-1.8, 3.61, 12.92], [-3.6, 0.02, 13.22], [-3.6, 2.33, 13.81], [-1.8, 5.49, 13.81], [-1.8, 1.47, 14.4], [-3.6, 4.21, 14.7], [-1.8, 5.66, 15.88], [-3.6, 2.07, 16.18], [-3.6, 4.37, 16.77], [-1.8, 1.21, 16.77], [-1.8, 3.52, 17.36], [-3.6, 6.25, 17.66], [-1.8, 1.38, 18.84], [-3.6, 4.11, 19.13], [-3.6, 0.09, 19.73], [-1.8, 3.26, 19.73], [-1.8, 5.56, 20.32], [-3.6, 1.97, 20.61], [-1.79, 3.42, 21.82], [-3.61, 6.15, 22.1], [-3.59, 2.1, 22.64], [-1.77, 5.32, 22.64], [-1.83, 1.27, 23.28], [-3.63, 3.97, 23.56], [-1.95, 5.48, 24.77], [-3.58, 1.87, 25.16], [-3.58, 4.11, 25.59], [-1.71, 1.01, 25.58], [-1.71, 3.4, 26.25], [-3.92, 5.82, 26.7], [-9.01, 5.76, 7.06], [-10.79, 2.26, 7.28], [-10.77, 4.58, 8.01], [-8.99, 1.31, 7.89], [-8.98, 3.7, 8.58], [-0.01, 0.11, 8.84], [-8.99, 1.54, 9.97], [-10.78, 4.3, 10.24], [-10.79, 0.29, 10.89], [-8.99, 3.41, 10.83], [-8.99, 5.74, 11.46], [-0.0, 2.17, 11.74], [-8.99, 3.61, 12.92], [0.0, 0.02, 13.22], [0.0, 2.33, 13.81], [-8.99, 5.49, 13.81], [-8.99, 1.47, 14.4], [0.0, 4.21, 14.7], [-8.99, 5.66, 15.88], [0.0, 2.07, 16.18], [0.0, 4.37, 16.77], [-8.99, 1.21, 16.77], [-8.99, 3.52, 17.36], [0.0, 6.25, 17.66], [-8.99, 1.38, 18.84], [0.0, 4.11, 19.13], [0.0, 0.09, 19.73], [-8.99, 3.26, 19.73], [-8.99, 5.56, 20.32], [0.0, 1.97, 20.61], [-9.01, 3.43, 21.82], [-10.78, 6.23, 22.12], [-10.78, 2.2, 22.67], [-8.99, 5.31, 22.66], [-8.97, 1.35, 23.32], [-0.01, 4.13, 23.54], [-8.88, 5.53, 24.75], [-0.06, 1.9, 24.87], [-10.74, 4.4, 25.62], [-9.06, 1.13, 25.58], [-8.98, 3.31, 25.86], [-0.01, 6.23, 26.41], [-10.22, 3.86, 39.02], [-1.97, 2.69, 38.7], [-7.21, 4.57, 38.66], [-9.21, 0.02, 38.47], [-4.56, 3.14, 38.35], [-6.38, 0.93, 38.07], [-1.07, 5.98, 38.14], [-3.67, 0.46, 37.9], [-10.76, 1.77, 37.82], [-8.6, 2.44, 37.36], [-6.44, 3.15, 36.91], [-2.81, 4.42, 36.73], [-5.42, 5.3, 36.45], [-0.07, 3.76, 36.4], [-1.8, 1.69, 36.12], [-8.15, 4.88, 36.09], [-9.91, 0.63, 35.8], [-4.47, 2.18, 35.74], [-7.12, 1.23, 35.45], [-3.49, 0.01, 35.41], [-1.33, 5.6, 34.85], [-9.93, 4.85, 34.46], [-6.33, 3.64, 34.43], [-8.95, 2.67, 34.11], [-3.56, 4.27, 34.07], [-5.31, 6.32, 33.81], [-0.81, 3.16, 33.75], [-2.56, 1.12, 33.46], [-7.96, 5.82, 33.41], [-10.57, 0.49, 33.1], [-6.95, 1.69, 33.07], [-4.79, 2.44, 32.61], [-2.63, 3.19, 32.12], [-9.78, 4.36, 32.06], [-1.64, 5.35, 31.77], [-6.98, 3.76, 31.71], [-8.76, 1.73, 31.48], [-4.3, 4.93, 31.46], [-6.04, 0.58, 31.14], [-0.71, 2.18, 31.03], [-3.36, 1.24, 30.78], [-10.42, 6.32, 30.69], [-8.21, 5.61, 30.27], [-6.02, 4.9, 29.72], [-2.74, 3.72, 29.7], [-5.1, 2.87, 28.3], [-10.37, 4.31, 29.37], [-1.49, 0.02, 29.13], [-7.63, 3.16, 29.09], [-9.63, 1.24, 28.92], [-4.21, 6.03, 28.48], [-6.88, 0.4, 28.29], [-2.95, 1.72, 28.56], [-1.04, 2.8, 27.89], [-9.45, 3.04, 27.62]], "relaxed_positions_A": [[-5.41, 5.76, 7.06], [-7.19, 2.26, 7.28], [-7.17, 4.58, 8.01], [-5.4, 1.31, 7.89], [-5.39, 3.7, 8.58], [-7.2, 0.11, 8.84], [-5.4, 1.54, 9.97], [-7.19, 4.3, 10.24], [-7.19, 0.29, 10.89], [-5.39, 3.41, 10.83], [-5.39, 5.74, 11.46], [-7.19, 2.17, 11.74], [-5.39, 3.61, 12.92], [-7.19, 0.02, 13.22], [-7.19, 2.33, 13.81], [-5.39, 5.49, 13.81], [-5.39, 1.47, 14.4], [-7.19, 4.21, 14.7], [-5.39, 5.66, 15.88], [-7.19, 2.07, 16.18], [-7.19, 4.37, 16.77], [-5.39, 1.21, 16.77], [-5.39, 3.52, 17.36], [-7.19, 6.25, 17.66], [-5.39, 1.38, 18.84], [-7.19, 4.11, 19.13], [-7.19, 0.09, 19.73], [-5.39, 3.26, 19.73], [-5.39, 5.56, 20.32], [-7.19, 1.97, 20.61], [-5.41, 3.39, 21.8], [-7.19, 6.17, 22.11], [-7.19, 2.14, 22.71], [-5.41, 5.26, 22.66], [-5.37, 1.25, 23.34], [-7.19, 4.0, 23.6], [-5.39, 5.37, 24.75], [-7.12, 1.85, 25.08], [-7.14, 4.19, 25.68], [-5.38, 0.94, 25.57], [-5.32, 3.29, 26.47], [-7.02, 6.1, 26.64], [-1.82, 5.76, 7.06], [-3.59, 2.26, 7.28], [-3.58, 4.58, 8.01], [-1.8, 1.31, 7.89], [-1.79, 3.7, 8.58], [-3.6, 0.11, 8.84], [-1.8, 1.54, 9.97], [-3.59, 4.3, 10.24], [-3.59, 0.29, 10.89], [-1.8, 3.41, 10.83], [-1.8, 5.74, 11.46], [-3.6, 2.17, 11.74], [-1.8, 3.61, 12.92], [-3.6, 0.02, 13.22], [-3.6, 2.33, 13.81], [-1.8, 5.49, 13.81], [-1.8, 1.47, 14.4], [-3.6, 4.21, 14.7], [-1.8, 5.66, 15.88], [-3.6, 2.07, 16.18], [-3.6, 4.37, 16.77], [-1.8, 1.21, 16.77], [-1.8, 3.52, 17.36], [-3.6, 6.25, 17.66], [-1.8, 1.38, 18.84], [-3.6, 4.11, 19.13], [-3.6, 0.09, 19.73], [-1.8, 3.26, 19.73], [-1.8, 5.56, 20.32], [-3.6, 1.97, 20.61], [-1.78, 3.45, 21.79], [-3.64, 6.1, 22.07], [-3.58, 2.1, 22.66], [-1.77, 5.35, 22.68], [-1.83, 1.21, 23.05], [-3.58, 3.97, 23.57], [-1.91, 5.52, 24.81], [-3.53, 1.83, 25.11], [-3.56, 4.12, 25.58], [-1.76, 0.98, 25.86], [-1.72, 3.41, 26.3], [-3.81, 5.85, 26.71], [-9.01, 5.76, 7.06], [-10.79, 2.26, 7.28], [-10.77, 4.58, 8.01], [-8.99, 1.31, 7.89], [-8.98, 3.7, 8.58], [-0.01, 0.11, 8.84], [-8.99, 1.54, 9.97], [-10.78, 4.3, 10.24], [-10.79, 0.29, 10.89], [-8.99, 3.41, 10.83], [-8.99, 5.74, 11.46], [-0.0, 2.17, 11.74], [-8.99, 3.61, 12.92], [0.0, 0.02, 13.22], [0.0, 2.33, 13.81], [-8.99, 5.49, 13.81], [-8.99, 1.47, 14.4], [0.0, 4.21, 14.7], [-8.99, 5.66, 15.88], [0.0, 2.07, 16.18], [0.0, 4.37, 16.77], [-8.99, 1.21, 16.77], [-8.99, 3.52, 17.36], [0.0, 6.25, 17.66], [-8.99, 1.38, 18.84], [0.0, 4.11, 19.13], [0.0, 0.09, 19.73], [-8.99, 3.26, 19.73], [-8.99, 5.56, 20.32], [0.0, 1.97, 20.61], [-8.98, 3.44, 21.81], [-10.75, 6.16, 22.07], [-10.82, 2.19, 22.69], [-8.99, 5.31, 22.7], [-8.99, 1.34, 23.32], [-0.02, 4.1, 23.56], [-8.9, 5.55, 24.78], [-0.17, 1.8, 24.86], [-10.74, 4.4, 25.62], [-9.14, 1.13, 25.6], [-9.0, 3.28, 25.78], [0.03, 6.2, 26.51], [-10.19, 3.9, 39.04], [-1.93, 2.73, 38.71], [-7.18, 4.61, 38.68], [-9.17, 0.06, 38.49], [-4.52, 3.17, 38.37], [-6.35, 0.97, 38.09], [-1.03, 6.02, 38.16], [-3.63, 0.5, 37.92], [-10.73, 1.81, 37.83], [-8.57, 2.48, 37.37], [-6.41, 3.19, 36.93], [-2.77, 4.46, 36.75], [-5.38, 5.34, 36.47], [-0.03, 3.8, 36.41], [-1.76, 1.73, 36.14], [-8.11, 4.92, 36.1], [-9.88, 0.67, 35.82], [-4.44, 2.22, 35.76], [-7.08, 1.27, 35.47], [-3.45, 0.05, 35.43], [-1.29, 5.64, 34.87], [-9.9, 4.89, 34.48], [-6.29, 3.68, 34.45], [-8.91, 2.71, 34.13], [-3.52, 4.31, 34.08], [-5.27, 6.36, 33.83], [-0.77, 3.2, 33.76], [-2.52, 1.16, 33.47], [-7.92, 5.86, 33.42], [-10.53, 0.54, 33.1], [-6.9, 1.73, 33.13], [-4.75, 2.49, 32.62], [-2.58, 3.23, 32.15], [-9.74, 4.39, 32.05], [-1.58, 5.39, 31.77], [-6.92, 3.79, 31.73], [-8.71, 1.77, 31.47], [-4.27, 4.98, 31.51], [-6.0, 0.71, 31.09], [-0.74, 2.19, 30.95], [-3.36, 1.28, 30.8], [-10.35, 6.37, 30.7], [-8.12, 5.65, 30.32], [-5.93, 4.93, 29.78], [-2.79, 3.78, 29.69], [-5.03, 2.82, 28.32], [-10.26, 4.39, 29.35], [-1.43, 0.04, 29.18], [-7.53, 3.2, 29.06], [-9.55, 1.25, 28.88], [-4.14, 6.09, 28.5], [-6.78, 0.37, 28.32], [-2.85, 1.74, 28.59], [-0.96, 2.86, 27.94], [-9.39, 3.09, 27.62]], "largest_force_eV_per_A": 0.059}, "notes_on_the_results": {"warnings": ["Alone, the slab of Co₂Al₉ has rearranged, moving an atom of Co by 2.2 Å. Its bare levels are that slab's, and the work is measured against it.", "The joined cell is the search's own, and wasn't started again from the lower bare film, so it may not be the lowest. A lower one would have a higher work, and could have another line-up and dipole.", "The comparison with measurements had each search's own bare slabs and joined cell, so it doesn't test a work that is found this way."]}, "run_times": ["structure search with the learned potential PET-MAD and D3 (181 atoms): 553 s on 16 vCPUs (AMD EPYC).", "r²SCAN+rVV10 potentials and edges of a bulk crystal in our DFT code (6 atoms): 4 s on 16 vCPUs (AMD EPYC).", "HSE06 band edges of a bulk crystal in our DFT code (6 atoms): 6 s on 16 vCPUs (AMD EPYC).", "r²SCAN+rVV10 relaxation of a slab in our DFT code, 7 runs (55 to 181 atoms): 54 to 1,018 s each on 16 vCPUs (AMD EPYC, Intel Xeon).", "r²SCAN+rVV10 single point of a slab in our DFT code, 3 runs (181 atoms): 191 to 224 s each on 60 vCPUs (AMD EPYC, Intel Xeon).", "r²SCAN+rVV10 single point of a slab in our DFT code, 4 runs (55 to 126 atoms): 40 to 212 s each on 16 vCPUs (AMD EPYC, Intel Xeon).", "r²SCAN+rVV10 relaxation of the film that starts from the table's slab in our DFT code (55 atoms): 64 s on 16 vCPUs (Intel Xeon).", "r²SCAN+rVV10 single point of the film that starts from the table's slab in our DFT code (55 atoms): 104 s on 16 vCPUs (Intel Xeon).", "HSE06 band edges of ZrO₂, at listed points and over the zone, in our DFT code (6 atoms): 6 s on 16 vCPUs (Intel Xeon)."]}